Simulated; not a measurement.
{"formula": "GdO2", "space_group": "C2/m", "property": "effective masses", "method": {"name": "r²SCAN without spin–orbit coupling or phonons, as the bare bands' conductivity masses, averaged over each edge's carriers at 300 K", "program": "The DFT code and BoltzTraP2 26.3.1", "known_error": "We have no test on magnets, whose masses depend strongly on the functional."}, "notes": ["A carrier's mass is the harmonic mean over directions.", "The distance to the next band is the least at one k-point, among the states within 0.1 eV of the edge.", "Spin–orbit coupling on its heavy atoms can change the masses markedly.", "The moments are held in their order, which a real crystal may have lost at 300 K. Another order, even of nearly the same energy, can halve or double a heavy mass.", "Coordinates of k are in the reciprocal axes of the conventional cell.", "The remaining notes are on the crystal's structure and ground state.", "The gap in r²SCAN is typically 20 to 30% too narrow, by our tests.", "r²SCAN can choose the wrong magnetic order, or give one to a crystal that really has none."], "caution": "Some of these results are doubtful; see the notes after them.", "values": {"electron_mass_mₑ": 1.7, "electron_masses_by_direction_mₑ": {"at 41° from a": 0.86, "along b": 1.9, "at 41° from the normal to the ab plane": 10}, "electron_density_of_states_mass_mₑ": 3.2, "effective_density_of_conduction_states_at_300_K_per_cm3": 1.5e+20, "conduction_bottom_at": "near k = (0.21, 0, −0.3)", "distance_to_the_next_conduction_band_of_its_spin_eV": 0.44, "hole_mass_mₑ": 1.7, "hole_masses_by_direction_mₑ": {"along b": 1.1, "at 13° from the normal to the bc plane": 1.6, "at 13° from c": 3.7}, "hole_density_of_states_mass_mₑ": 3.4, "effective_density_of_valence_states_at_300_K_per_cm3": 1.5e+20, "valence_top_at": "zone-boundary point k = (0.5, 0.5, −0.5)", "distance_to_the_next_valence_band_of_its_spin_eV": 0.57}, "structure": {"cell": {"a": 6.587, "b": 3.901, "c": 6.342, "beta": 97.87}, "sites": [["Gd", "4i", 0.1968, 0, 0.2301], ["O", "4i", 0.1508, 0, 0.8576], ["O", "4i", 0.4182, 0, 0.5698]], "relaxed_in": "r²SCAN", "starting_structure": "a guess, made by putting other elements into another crystal's structure, and relaxing or resizing it with learned potentials"}, "ground_state": {"method": "r²SCAN", "program": "dft", "energy_above_hull_meV_per_atom": 0, "magnetic_order": "antiferromagnetic"}, "notes_on_the_results": {"notes": ["HSE06 puts the conduction bottom near k = (1, 0.3, −0.49), so the electrons' masses may differ from these."]}, "run_times": {"this_property": ["r²SCAN single point with band energies, 5 runs (6 atoms, 500 k-points, spin-polarised): from 20 s (bands at 184 k-points) to 33 s (bands at 320 k-points) on 16 vCPUs (AMD EPYC), summing to 2.1 min.", "r²SCAN single point with band energies (6 atoms, 500 k-points, bands at 1 k-point, spin-polarised): 54 s on 4 vCPUs (AMD EPYC).", "BoltzTraP2, band interpolation and Boltzmann transport (6 atoms, 8 bands, 690 irreducible k-points): 17 s on 4 vCPUs (AMD EPYC).", "Together these used 39 vCPU-minutes."]}}